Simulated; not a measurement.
{"property": "binding of a point defect to a dislocation", "host": "Ta", "host_structure": "bcc", "dislocation": "1/2⟨111⟩ screw dislocation", "burgers_vector": "1/2⟨111⟩, 2.84 Å long", "line": "⟨111⟩", "defect": "Fe in place of Ta", "series": ["Substitutes for Ta, and its vacancy, at the 1/2⟨111⟩ screw dislocation in Ta, by defect", "Fe in place of Ta at the dislocations of Ta, by dislocation", "Substitutional Fe at the 1/2⟨111⟩ screw dislocation in bcc elements, by host"], "definition": "The defect's energy in the perfect crystal less that at its best place found at the core, each over the same cell without it, so that a positive value means attraction. The defect is defined by the atoms added and removed, and may take any shape.", "cell": "A periodic cell of 405 atoms, 8.5 Å long along the line, has two straight dislocations of opposite sign. Each lies 20 Å from the nearest other, and the cell was strained to cancel its mean normal stresses across the line, which leaves shear stresses of up to 0.2 GPa. One dislocation takes the defect.", "method": "Plane-wave PAW DFT in our DFT code, at 0 K, with no vibrations or spin–orbit coupling. Every run has a cutoff of 330 eV (the middle of its fade, and below the program's default for many elements), with our DFT code's larger frozen core for Ta, and Gaussian smearing of 0.25 eV. PBEsol relaxed the structures, at its own lattice. The values in r²SCAN and RPBE are single points on those, scaled to each one's own volume. Each supercell's energy follows our DFT code's search for lower electronic states, magnetic ones included. The reference is a perfect supercell of 216 atoms with the same length along the line. Forces are under 0.02 eV/Å, with the atoms over 11 Å across the line from the defect held, on a 1×1×2 k-mesh that is shifted by a quarter step. Half-shifted meshes of 2×2×7 and 3×3×7 in the two cells, run from the same moments with no new search, change PBEsol's binding by -0.03 eV, which is added to each method's value. They also decide between places within 0.08 eV.", "search": "At the core the learned potential PET-OMat made 29 relaxations, from unlike sites and from random leaps. DFT relaxed 5 structures: the lowest of those and some sites picked for their strain or bonding. The perfect crystal was searched likewise, with 1 in DFT.", "known_errors": "This kind of calculation narrowly missed its check against measurements. r²SCAN gave 9 of 13 bindings within a factor of 1.5 (median error 18%), while H in Al, N in Fe, O in Ta and Ag in Al were 36 to 70% too weak. Differences between like cases had 13 of 16 signs right, but a median error of 53%, where 50% was allowed. That covers only the hosts Al, Fe, Ni, Cu, Ag, Ta and W. In a test with embedded-atom potentials, this cell bound a vacancy 1% more strongly in W and 7% more strongly in Fe than a cell over twice as wide. In 5 DFT repeats, a line at least half as long again changed the binding by 0.015 eV (3%) on average. In 11 random cases, a search twice as wide and from another seed changed none by over 0.03 eV (3%). On nine bindings in Al, Cu, Mo and W, eight of them in smaller cells, r²SCAN in VASP differed by 0.012 eV (2%) on average, and by at most 0.035 eV (9%). On 27 in Al, Nb and Ta it differed by 0.029 eV (4%) on average, and most for Fe, whose moments differed too: by 0.12 eV (14%) in Ta, and by 0.23 eV in Nb, where our DFT code found no binding. In 58 tests of r²SCAN, PBEsol and RPBE on small cells, these settings gave forces within 0.5% of those at 600 eV with the default cores.", "doubts": ["Some of these results are doubtful; see the notes after them."], "binding_energy_eV": {"PBEsol": 0.01, "r²SCAN": 0.08, "RPBE": 0.02}, "agreement": "At least one is within 0.03 eV of zero, so the sign is unsure. They span 0.07 eV, or 191% of their mean size.", "by_place": {"about": "PBEsol's binding at each unlike place that it relaxed, on the relaxations' mesh, plus the finer meshes' change of the best place's binding. So the other rows can be 0.1 eV off.", "columns": ["x from the core's middle (Å)", "y", "the clean site's volume (% over the crystal's)", "nearest atoms", "binding (eV)"], "rows": [[2.6, 1.5, 0.6, "10 Ta at 2.59–3.12 Å", 0.01], [-3.1, 1.5, 0.5, "11 Ta at 2.59–3.23 Å", 0.0], [-1.6, -5.6, -0.3, "11 Ta at 2.66–3.32 Å", -0.01], [-9.6, -10.2, 0.1, "14 Ta at 2.73–3.31 Å", -0.03, "between the dislocations"], [-0.3, 1.5, 2.5, "11 Ta at 2.58–3.21 Å", -0.18]]}, "structures_in_PBEsol": {"about": "Of the main states. Atoms are given in Å from the guest, with z along the line, and at the core y normal to {110}. The crystal's nearest neighbours are 2.84 Å apart. A Löwdin charge depends on its basis, and suits only a comparison of the two places.", "clean_core": {"atoms_unlike_the_crystal's_by_common_neighbour_analysis_in_2.84_ang_of_line": {"other": 3}}, "at_the_core": {"ang_from_the_core's_middle": 3.0, "clean_site's_Voronoi_volume_percent_over_the_crystal's": 0.6, "nearest_atoms": "10 Ta at 2.59–3.12 Å", "ang_off_its_site": 0.11, "host_atoms_that_moved_over_0.3_bonds": 0, "Lowdin_charge_e": 0.36, "moment_added_to_the_cell_muB": 0.0, "atoms": ["Fe 0.00 0.00 0.00", "Ta 2.46 -0.10 0.81", "Ta 1.16 2.18 -0.81", "Ta -2.69 -0.04 -0.45", "Ta -1.39 -2.31 0.46", "Ta -0.12 -0.08 -2.74", "Ta -0.13 -0.07 2.74", "Ta -1.45 2.20 1.24", "Ta 1.17 -2.36 -1.24", "Ta 1.19 -2.41 1.59", "Ta -1.48 2.24 -1.59", "Ta 2.55 -0.09 -2.02", "Ta 1.21 2.26 2.02", "Ta -1.51 -2.47 -2.41", "Ta -2.89 -0.07 2.42"]}, "in_the_perfect_crystal": {"nearest_atoms": "14 Ta at 2.75–3.29 Å", "ang_off_its_site": 0.0, "host_atoms_that_moved_over_0.3_bonds": 0, "Lowdin_charge_e": 0.37, "moment_added_to_the_cell_muB": 0.0, "atoms": ["Fe 0.00 0.00 0.00", "Ta -1.30 -2.24 0.92", "Ta 1.30 2.24 -0.92", "Ta 1.30 -2.24 -0.92", "Ta -1.30 2.24 0.92", "Ta -2.59 0.00 -0.92", "Ta 2.59 0.00 0.92", "Ta 0.00 0.00 -2.78", "Ta 0.00 0.00 2.78", "Ta -1.34 -2.32 -1.90", "Ta 1.34 2.32 1.91", "Ta 1.34 -2.32 1.91", "Ta -1.34 2.33 -1.91", "Ta 2.68 0.00 -1.91", "Ta -2.68 0.00 1.91"]}}, "notes_on_the_results": {"doubts": ["The defect is hardly bound or is repelled, so the value is only that of the best place tried, 3 Å from the core's middle, and would tend to zero farther out."]}, "run_times": ["PBEsol relaxation of the host alone in the dipole's cell, with a search for lower electronic states, in our DFT code (405 atoms): 93 s on one H100.", "a search of a defect's sites and shapes, with the learned potential PET-OMat, 2 runs (216 to 405 atoms): 52 to 59 s each on 16 vCPUs (Intel Xeon).", "PBEsol relaxation of the defect in the dipole's cell, with a search for lower electronic states, in our DFT code, 5 runs (405 atoms): 79 to 110 s each on one H100.", "PBEsol single point of the host alone in the dipole's cell, on a finer mesh, in our DFT code (405 atoms): 29 s on one H200.", "PBEsol single point of the defect in the dipole's cell, on a finer mesh, in our DFT code, 3 runs (405 atoms): 31 to 32 s each on one H100.", "r²SCAN single point of the defect in the dipole's cell, with a search for lower electronic states, in our DFT code (405 atoms): 69 s on one H100.", "r²SCAN single point of the host alone in the dipole's cell, with a search for lower electronic states, in our DFT code (405 atoms): 117 s on one H200.", "RPBE single point of the defect in the dipole's cell, with a search for lower electronic states, in our DFT code (405 atoms): 70 s on one H100.", "RPBE single point of the host alone in the dipole's cell, with a search for lower electronic states, in our DFT code (405 atoms): 63 s on one H200.", "PBEsol relaxation of the host alone in the perfect supercell, with a search for lower electronic states, in our DFT code (216 atoms): 680 s on 16 vCPUs (AMD EPYC).", "PBEsol relaxation of the defect in the perfect supercell, with a search for lower electronic states, in our DFT code (216 atoms): 28 s on one H100.", "PBEsol single point of the host alone in the perfect supercell, on a finer mesh, in our DFT code (216 atoms): 20 s on one H200.", "PBEsol single point of the defect in the perfect supercell, on a finer mesh, in our DFT code (216 atoms): 21 s on one H100.", "r²SCAN single point of the defect in the perfect supercell, with a search for lower electronic states, in our DFT code (216 atoms): 29 s on one H100.", "r²SCAN single point of the host alone in the perfect supercell, with a search for lower electronic states, in our DFT code (216 atoms): 1,587 s on 16 vCPUs (AMD EPYC).", "RPBE single point of the defect in the perfect supercell, with a search for lower electronic states, in our DFT code (216 atoms): 37 s on one H100.", "RPBE single point of the host alone in the perfect supercell, with a search for lower electronic states, in our DFT code (216 atoms): 688 s on 16 vCPUs (AMD EPYC)."]}